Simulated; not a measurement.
{"material": "P-3m1 ZrTe₂(0001) on Pnma SrCO₃(001)", "family": "metals on semiconductors and insulators", "design": {"substrate": "SrCO3", "film": "ZrTe2", "fit": 1}, "method": "One abrupt interface between two stoichiometric slabs in vacuum, at 0 K, with the film strained to the substrate. Indices are on the axes of each space group's standard setting. Each crystal was relaxed beforehand in r²SCAN+rVV10 in VASP. The learned potential PET-MAD ranked its faces and endings, and with D3 chose the arrangement, and but for magnetic metals and some other magnets set the film's thinning and inner displacements and each slab's far face, which DFT holds as they are. r²SCAN+rVV10 in our DFT code (PAW, 480 eV, dipole correction) relaxed up to 6 Å on each side of the interface, and the same atoms of each slab alone, for up to three pairs of endings. The values are those of the pair with the highest work of separation less the cost of its two cuts, which is the potential's less what the bare slabs gain in DFT. Band edges are those of the unstrained bulk crystals in HSE06, plus any spin–orbit shift from r²SCAN in VASP, lined up by the atoms' potentials in each slab's middle, and followed to the interface along any field there.", "check_against_measurements": {"summary": "The barriers were compared with published measurements on 249 pairs, whatever face was measured and with a pair's two barriers related by its measured gap, and were 0.45 eV off for electrons and 0.53 for holes (root mean square), with the largest misses on wide gaps. Their differences between two substrates under one metal beat predicting none, though for electrons only narrowly without the gaps of over 5 eV, but those between two metals on one substrate didn't: they were 0.44 eV off against 0.38, though 70% of those measured at 0.2 eV or more had the right sign. The works were compared with those of 62 pairs, mostly from liquid drops on ceramics or glass and then raised by 28% (the median by which the solid metals' calculated surface energies exceed their liquids' measured surface tensions), and were 0.76 J/m² too high on average, most of all on nitrides, SiC and diamond, and their differences were worse than predicting none (1.04 against 0.54 J/m²). The dipole is unchecked. Where two metals' barriers were calculated to differ by 0.65 eV or more, the measured difference was typically a third of that, so a ranking of metals is the calculation's, and may not hold in real contacts. The 25 electron barriers that were calculated at 0.6 eV or less, with 1.5 eV or more for holes, were 0.5 eV too low on average. About a fifth of the library was added after this comparison: most of its magnets, ordered alloys and semimetals, every crystal of over 24 atoms, and those with Pr, Nd or a noble gas. Eleven electron barriers with those metals, seven of them Cr's, were then 0.77 eV off, or 0.43 without Cr on BN, which was 2.2 eV too low. Three more were stopped unfinished.", "properties": {"electron barrier": {"bar": "missed, with an error in a change of substrate of 0.63 eV, against a bar of 0.40 and 1.31 for predicting no change", "least_change_taken_as_resolved": "0.65 eV"}, "hole barrier": {"bar": "missed, with an error in a change of substrate of 0.80 eV, against a bar of 0.40 and 1.71 for predicting no change", "least_change_taken_as_resolved": "0.8 eV"}}, "failed": {"a barrier's change between two metals on one substrate": "an error of 0.44 eV, against a bar of 0.40 and 0.38 for predicting no change", "work of separation": "an error in a change of 1.04 J/m², against a bar of 0.45 and 0.54 for predicting no change"}}, "known_limit": "Against measurements of liquid metals on crystals with a gap, this method's works of separation did worse than predicting no change. They are those of ideal, clean faces, and can be many times the measured ones, above all on diamond, SiC and nitrides.", "warnings": ["Nothing tests how far the two crystals would react in time, or whether this interface could be grown. Other faces, endings or oxygen contents can give very different values."], "caution": "Some of these results are doubtful; see the notes after them.", "substrate": {"formula": "SrCO3", "space_group": "Pnma", "lattice_lengths_A": [5.914, 5.107, 8.407], "face": "(001)", "cells_in_the_ending": 1, "outer_planes_before_relaxing": "SrO, O₂ at 0.8 Å, C₂ at 1.4 Å, O₂ at 2.0 Å", "on_the_relaxed_bare_face": "each element's outermost atom lies at a depth of 0.0 Å for O, 0.2 Å for Sr and 1.3 Å for C", "hse06_gap_eV": 6.4, "r2scan_rvv10_gap_without_spin_orbit_coupling_eV": 5.05, "spin_orbit_coupling_included": true, "bare_ionisation_energy_eV": 5.79, "bare_electron_affinity_eV": -0.61}, "film": {"formula": "ZrTe2", "space_group": "P-3m1", "lattice_lengths_A": [3.989, 3.989, 6.779], "face": "(0001)", "cells_in_the_ending": 1, "outer_planes_before_relaxing": "Te, Zr at 1.8 Å", "on_the_relaxed_bare_face": "each element's outermost atom lies at a depth of 0.0 Å for Te and 1.8 Å for Zr", "note": "The lattice lengths are the unstrained crystal's, and the bare levels the strained film's.", "bare_work_function_eV": 4.98}, "fit": "9 cells of ZrTe₂(0001) on 4 of SrCO₃(001), with [2-1-10] along [1-20], in 120.8 Å² and 254 atoms; the film is strained by −1.1% and −1.4% in the plane and +1.1% along its normal", "values": {"electron_barrier_eV": 5.15, "hole_barrier_eV": 1.25, "work_of_separation_J_per_m2": 0.26, "shortest_distance_across_A": 3.21, "interface_dipole_eV": 0.44}, "standard_errors": {}, "definitions": {"electron_barrier_eV": "The substrate's conduction edge less the Fermi level.", "hole_barrier_eV": "The Fermi level less the substrate's valence edge.", "work_of_separation_J_per_m2": "The energy to part the interface into two relaxed slabs, with the film still strained.", "shortest_distance_across_A": "The shortest distance between an atom of the substrate and one of the film.", "interface_dipole_eV": "How far joining raises the film's levels against the substrate's, from where a common vacuum level puts them."}, "search": ["the learned potential PET-MAD, with D3's dispersion, relaxed 32 placings, and has a work of separation of 0.32 J/m² for this one", "SrCO₃ ends, before relaxing and in one cell of its face, in SrO, O₂ at 0.8 Å, C₂ at 1.4 Å, O₂ at 2.0 Å", "ZrTe₂ ends, before relaxing and in one cell of its face, in Te, Zr at 1.8 Å"], "other_endings": [], "bonding": "shortest distance across 3.21 Å (Te–O, the film's atom first); contacts within 1.17 times their covalent radii and 0.7 Å of both atoms' shortest: Te–Sr 4.1 per nm² at 3.33–3.74 Å", "structure": {"cell_A": [[10.215, 5.914, 0.0], [-10.215, 5.914, 0.0], [0.0, 0.0, 46.08]], "symbols": "Sr O O O C C O O O Sr Sr O O O C C O O O Sr Sr O O O C C O O O Sr Sr O O O C C O O O Sr Sr O O O C C O O O Sr Sr O O O C C O O O Sr Sr O O O C C O O O Sr Sr O O O C C O O O Sr Sr O O O C C O O O Sr Sr O O O C C O O O Sr Sr O O O C C O O O Sr Sr O O O C C O O O Sr Sr O O O C C O O O Sr Sr O O O C C O O O Sr Sr O O O C C O O O Sr Sr O O O C C O O O Sr Sr O O O C C O O O Sr Sr O O O C C O O O Sr Sr O O O C C O O O Sr Sr O O O C C O O O Sr Te Zr Te Te Zr Te Te Zr Te Te Zr Te Te Zr Te Te Zr Te Te Zr Te Te Zr Te Te Zr Te Te Zr Te Te Zr Te Te Zr Te Te Zr Te Te Zr Te Te Zr Te Te Zr Te Te Zr Te Te Zr Te", "substrate_atoms": 200, "positions_from_the_learned_potential_A": [[-3.83, 7.52, 6.79], [-1.28, 6.67, 6.55], [-0.15, 9.38, 7.4], [-2.4, 9.39, 7.4], [-1.28, 6.48, 7.81], [-1.28, 9.4, 8.02], [-0.17, 6.42, 8.47], [-2.39, 6.43, 8.47], [-1.28, 9.48, 9.31], [6.38, 4.47, 9.36], [-1.28, 7.36, 10.74], [-3.83, 8.27, 10.78], [5.27, 5.39, 11.56], [7.5, 5.39, 11.56], [-3.83, 8.35, 12.06], [6.38, 5.39, 12.21], [-4.95, 8.34, 12.72], [-2.71, 8.34, 12.72], [6.38, 5.33, 13.5], [-1.28, 10.31, 13.54], [-3.83, 7.43, 14.94], [-1.28, 6.5, 14.98], [-0.16, 9.4, 15.77], [-2.4, 9.4, 15.77], [-1.28, 6.44, 16.27], [-1.28, 9.4, 16.42], [-0.16, 6.44, 16.92], [-2.4, 6.44, 16.92], [-1.28, 9.46, 17.71], [6.38, 4.48, 17.74], [-1.28, 7.35, 19.15], [-3.83, 8.28, 19.18], [5.27, 5.39, 19.97], [7.5, 5.39, 19.97], [-3.83, 8.35, 20.47], [6.38, 5.39, 20.62], [-4.95, 8.34, 21.12], [-2.71, 8.34, 21.12], [6.38, 5.32, 21.9], [-1.28, 10.32, 21.97], [-3.83, 7.43, 23.37], [-1.28, 6.53, 23.39], [-0.18, 9.37, 24.17], [-2.4, 9.39, 24.2], [-1.28, 6.43, 24.69], [-1.28, 9.43, 24.85], [-0.15, 6.39, 25.3], [-2.4, 6.4, 25.31], [-1.26, 9.62, 26.11], [6.39, 4.54, 26.0], [1.28, 1.6, 6.79], [-6.39, 6.67, 6.55], [4.95, 3.47, 7.4], [2.71, 3.47, 7.4], [-6.38, 6.48, 7.81], [3.83, 3.49, 8.02], [-5.27, 6.42, 8.47], [-7.49, 6.43, 8.47], [3.83, 3.57, 9.31], [1.28, 4.47, 9.36], [-6.38, 7.36, 10.74], [1.28, 2.36, 10.78], [0.16, 5.39, 11.56], [2.4, 5.39, 11.56], [1.28, 2.43, 12.06], [1.28, 5.39, 12.21], [0.16, 2.43, 12.72], [2.4, 2.43, 12.72], [1.28, 5.33, 13.5], [3.83, 4.4, 13.54], [1.28, 1.52, 14.94], [-6.38, 6.5, 14.98], [4.95, 3.48, 15.77], [2.71, 3.48, 15.77], [-6.38, 6.44, 16.27], [3.83, 3.48, 16.42], [-5.27, 6.44, 16.92], [-7.5, 6.44, 16.92], [3.83, 3.54, 17.71], [1.28, 4.48, 17.74], [-6.38, 7.35, 19.15], [1.28, 2.37, 19.18], [0.16, 5.39, 19.97], [2.4, 5.39, 19.97], [1.28, 2.43, 20.47], [1.28, 5.39, 20.62], [0.16, 2.43, 21.12], [2.4, 2.43, 21.12], [1.28, 5.32, 21.9], [3.83, 4.4, 21.98], [1.28, 1.53, 23.36], [-6.38, 6.54, 23.36], [4.94, 3.47, 24.21], [2.72, 3.49, 24.19], [-6.38, 6.44, 24.66], [3.82, 3.51, 24.86], [-5.26, 6.4, 25.27], [-7.5, 6.43, 25.28], [3.81, 3.64, 26.12], [1.27, 4.53, 26.01], [1.28, 7.52, 6.79], [3.83, 6.67, 6.55], [-5.26, 3.47, 7.4], [2.71, 9.39, 7.4], [3.83, 6.48, 7.81], [3.83, 9.4, 8.02], [4.94, 6.42, 8.47], [2.72, 6.43, 8.47], [3.83, 9.48, 9.31], [1.28, 10.39, 9.36], [3.83, 7.36, 10.74], [1.28, 8.27, 10.78], [0.16, 11.3, 11.56], [-7.82, 5.39, 11.56], [1.28, 8.35, 12.06], [-8.94, 5.39, 12.21], [0.16, 8.34, 12.72], [2.4, 8.34, 12.72], [-8.94, 5.33, 13.5], [-6.38, 4.4, 13.54], [1.28, 7.43, 14.94], [3.83, 6.5, 14.98], [-5.27, 3.48, 15.77], [2.71, 9.4, 15.77], [3.83, 6.44, 16.27], [3.83, 9.4, 16.42], [4.95, 6.44, 16.92], [2.71, 6.44, 16.92], [3.83, 9.46, 17.71], [1.28, 10.39, 17.74], [3.83, 7.35, 19.15], [1.28, 8.28, 19.18], [0.16, 11.3, 19.97], [-7.82, 5.39, 19.97], [1.28, 8.35, 20.47], [-8.94, 5.39, 20.62], [0.16, 8.34, 21.12], [2.4, 8.34, 21.12], [-8.94, 5.32, 21.9], [-6.38, 4.4, 21.96], [1.28, 7.41, 23.37], [3.83, 6.52, 23.39], [-5.26, 3.47, 24.2], [2.73, 9.38, 24.16], [3.83, 6.43, 24.69], [3.83, 9.43, 24.85], [4.95, 6.4, 25.3], [2.71, 6.4, 25.3], [3.81, 9.62, 26.1], [1.28, 10.47, 25.88], [6.38, 7.52, 6.79], [-1.28, 0.75, 6.55], [-0.15, 3.47, 7.4], [-2.4, 3.47, 7.4], [8.94, 6.48, 7.81], [-1.28, 3.49, 8.02], [-0.17, 0.5, 8.47], [7.83, 6.43, 8.47], [-1.28, 3.57, 9.31], [-3.83, 4.47, 9.36], [-1.28, 1.45, 10.74], [-3.83, 2.36, 10.78], [-4.95, 5.39, 11.56], [-2.71, 5.39, 11.56], [-3.83, 2.43, 12.06], [-3.83, 5.39, 12.21], [5.27, 8.34, 12.72], [-2.71, 2.43, 12.72], [-3.83, 5.33, 13.5], [-1.28, 4.4, 13.54], [6.38, 7.43, 14.94], [8.94, 6.5, 14.98], [-0.16, 3.48, 15.77], [-2.4, 3.48, 15.77], [8.94, 6.44, 16.27], [-1.28, 3.48, 16.42], [-0.16, 0.53, 16.92], [7.82, 6.44, 16.92], [-1.28, 3.54, 17.71], [-3.83, 4.48, 17.74], [-1.28, 1.44, 19.15], [-3.83, 2.37, 19.18], [-4.95, 5.39, 19.97], [-2.71, 5.39, 19.97], [-3.83, 2.43, 20.47], [-3.83, 5.39, 20.62], [5.27, 8.34, 21.12], [-2.71, 2.43, 21.12], [-3.83, 5.32, 21.9], [-1.28, 4.4, 21.98], [6.38, 7.43, 23.37], [8.93, 6.54, 23.36], [-0.17, 3.48, 24.19], [-2.39, 3.48, 24.2], [8.93, 6.45, 24.66], [-1.27, 3.51, 24.86], [-0.16, 0.51, 25.28], [7.81, 6.41, 25.28], [-1.26, 3.64, 26.12], [-3.84, 4.54, 26.0], [3.58, 6.42, 39.53], [2.45, 8.39, 37.74], [4.72, 8.4, 35.95], [3.59, 6.41, 32.7], [2.48, 8.36, 30.92], [4.71, 8.39, 29.1], [-3.23, 2.48, 39.53], [-4.36, 4.45, 37.74], [-2.09, 4.45, 35.95], [-3.22, 2.5, 32.7], [-4.39, 4.45, 30.9], [-2.09, 4.47, 29.13], [0.17, 4.45, 39.53], [-0.96, 6.42, 37.74], [1.31, 6.42, 35.95], [0.17, 4.45, 32.67], [-0.97, 6.43, 30.91], [1.31, 6.45, 29.11], [6.98, 4.45, 39.53], [5.85, 6.42, 37.74], [8.12, 6.42, 35.95], [6.97, 4.45, 32.71], [5.88, 6.44, 30.91], [8.13, 6.43, 29.07], [0.17, 0.51, 39.53], [-0.96, 2.47, 37.74], [1.31, 2.48, 35.95], [0.18, 0.52, 32.67], [-0.97, 2.47, 30.88], [1.32, 2.48, 29.08], [3.58, 2.48, 39.53], [2.45, 4.45, 37.74], [4.72, 4.45, 35.95], [3.59, 2.5, 32.69], [2.44, 4.45, 30.9], [4.71, 4.47, 29.14], [0.17, 8.4, 39.53], [-0.96, 10.36, 37.74], [1.31, 10.37, 35.95], [0.18, 8.41, 32.68], [-1.01, 10.36, 30.91], [1.31, 10.36, 29.18], [-6.63, 4.45, 39.53], [-7.77, 6.42, 37.74], [-5.5, 6.42, 35.95], [-6.64, 4.47, 32.7], [-7.75, 6.45, 30.91], [-5.51, 6.43, 29.08], [-3.23, 6.42, 39.53], [-4.36, 8.39, 37.74], [-2.09, 8.4, 35.95], [-3.24, 6.43, 32.7], [-4.35, 8.37, 30.89], [-2.09, 8.39, 29.1]], "relaxed_positions_A": [[-3.83, 7.52, 6.79], [-1.28, 6.67, 6.55], [-0.15, 9.38, 7.4], [-2.4, 9.39, 7.4], [-1.28, 6.48, 7.81], [-1.28, 9.4, 8.02], [-0.17, 6.42, 8.47], [-2.39, 6.43, 8.47], [-1.28, 9.48, 9.31], [6.38, 4.47, 9.36], [-1.28, 7.36, 10.74], [-3.83, 8.27, 10.78], [5.27, 5.39, 11.56], [7.5, 5.39, 11.56], [-3.83, 8.35, 12.06], [6.38, 5.39, 12.21], [-4.95, 8.34, 12.72], [-2.71, 8.34, 12.72], [6.38, 5.33, 13.5], [-1.28, 10.31, 13.54], [-3.83, 7.43, 14.94], [-1.28, 6.5, 14.98], [-0.16, 9.4, 15.77], [-2.4, 9.4, 15.77], [-1.28, 6.44, 16.27], [-1.28, 9.4, 16.42], [-0.16, 6.44, 16.92], [-2.4, 6.44, 16.92], [-1.28, 9.46, 17.71], [6.38, 4.48, 17.74], [-1.28, 7.35, 19.15], [-3.83, 8.28, 19.18], [5.27, 5.39, 19.97], [7.5, 5.39, 19.97], [-3.83, 8.35, 20.47], [6.38, 5.39, 20.62], [-4.95, 8.34, 21.12], [-2.71, 8.34, 21.12], [6.38, 5.32, 21.9], [-1.28, 10.32, 21.95], [-3.83, 7.42, 23.34], [-1.28, 6.51, 23.41], [-0.18, 9.37, 24.16], [-2.4, 9.38, 24.19], [-1.28, 6.44, 24.71], [-1.28, 9.43, 24.84], [-0.15, 6.41, 25.32], [-2.4, 6.42, 25.33], [-1.26, 9.61, 26.1], [6.39, 4.54, 25.94], [1.28, 1.6, 6.79], [-6.39, 6.67, 6.55], [4.95, 3.47, 7.4], [2.71, 3.47, 7.4], [-6.38, 6.48, 7.81], [3.83, 3.49, 8.02], [-5.27, 6.42, 8.47], [-7.49, 6.43, 8.47], [3.83, 3.57, 9.31], [1.28, 4.47, 9.36], [-6.38, 7.36, 10.74], [1.28, 2.36, 10.78], [0.16, 5.39, 11.56], [2.4, 5.39, 11.56], [1.28, 2.43, 12.06], [1.28, 5.39, 12.21], [0.16, 2.43, 12.72], [2.4, 2.43, 12.72], [1.28, 5.33, 13.5], [3.83, 4.4, 13.54], [1.28, 1.52, 14.94], [-6.38, 6.5, 14.98], [4.95, 3.48, 15.77], [2.71, 3.48, 15.77], [-6.38, 6.44, 16.27], [3.83, 3.48, 16.42], [-5.27, 6.44, 16.92], [-7.5, 6.44, 16.92], [3.83, 3.54, 17.71], [1.28, 4.48, 17.74], [-6.38, 7.35, 19.15], [1.28, 2.37, 19.18], [0.16, 5.39, 19.97], [2.4, 5.39, 19.97], [1.28, 2.43, 20.47], [1.28, 5.39, 20.62], [0.16, 2.43, 21.12], [2.4, 2.43, 21.12], [1.28, 5.32, 21.9], [3.83, 4.4, 21.96], [1.28, 1.53, 23.33], [-6.38, 6.52, 23.37], [4.95, 3.47, 24.2], [2.72, 3.48, 24.18], [-6.38, 6.45, 24.67], [3.83, 3.5, 24.85], [-5.25, 6.42, 25.29], [-7.5, 6.45, 25.29], [3.82, 3.64, 26.12], [1.28, 4.52, 25.95], [1.28, 7.52, 6.79], [3.83, 6.67, 6.55], [-5.26, 3.47, 7.4], [2.71, 9.39, 7.4], [3.83, 6.48, 7.81], [3.83, 9.4, 8.02], [4.94, 6.42, 8.47], [2.72, 6.43, 8.47], [3.83, 9.48, 9.31], [1.28, 10.39, 9.36], [3.83, 7.36, 10.74], [1.28, 8.27, 10.78], [0.16, 11.3, 11.56], [-7.82, 5.39, 11.56], [1.28, 8.35, 12.06], [-8.94, 5.39, 12.21], [0.16, 8.34, 12.72], [2.4, 8.34, 12.72], [-8.94, 5.33, 13.5], [-6.38, 4.4, 13.54], [1.28, 7.43, 14.94], [3.83, 6.5, 14.98], [-5.27, 3.48, 15.77], [2.71, 9.4, 15.77], [3.83, 6.44, 16.27], [3.83, 9.4, 16.42], [4.95, 6.44, 16.92], [2.71, 6.44, 16.92], [3.83, 9.46, 17.71], [1.28, 10.39, 17.74], [3.83, 7.35, 19.15], [1.28, 8.28, 19.18], [0.16, 11.3, 19.97], [-7.82, 5.39, 19.97], [1.28, 8.35, 20.47], [-8.94, 5.39, 20.62], [0.16, 8.34, 21.12], [2.4, 8.34, 21.12], [-8.94, 5.32, 21.9], [-6.38, 4.4, 21.95], [1.28, 7.41, 23.35], [3.84, 6.51, 23.4], [-5.26, 3.47, 24.2], [2.73, 9.37, 24.16], [3.83, 6.44, 24.7], [3.83, 9.43, 24.85], [4.95, 6.42, 25.32], [2.71, 6.41, 25.32], [3.81, 9.61, 26.1], [1.28, 10.48, 25.84], [6.38, 7.52, 6.79], [-1.28, 0.75, 6.55], [-0.15, 3.47, 7.4], [-2.4, 3.47, 7.4], [8.94, 6.48, 7.81], [-1.28, 3.49, 8.02], [-0.17, 0.5, 8.47], [7.83, 6.43, 8.47], [-1.28, 3.57, 9.31], [-3.83, 4.47, 9.36], [-1.28, 1.45, 10.74], [-3.83, 2.36, 10.78], [-4.95, 5.39, 11.56], [-2.71, 5.39, 11.56], [-3.83, 2.43, 12.06], [-3.83, 5.39, 12.21], [5.27, 8.34, 12.72], [-2.71, 2.43, 12.72], [-3.83, 5.33, 13.5], [-1.28, 4.4, 13.54], [6.38, 7.43, 14.94], [8.94, 6.5, 14.98], [-0.16, 3.48, 15.77], [-2.4, 3.48, 15.77], [8.94, 6.44, 16.27], [-1.28, 3.48, 16.42], [-0.16, 0.53, 16.92], [7.82, 6.44, 16.92], [-1.28, 3.54, 17.71], [-3.83, 4.48, 17.74], [-1.28, 1.44, 19.15], [-3.83, 2.37, 19.18], [-4.95, 5.39, 19.97], [-2.71, 5.39, 19.97], [-3.83, 2.43, 20.47], [-3.83, 5.39, 20.62], [5.27, 8.34, 21.12], [-2.71, 2.43, 21.12], [-3.83, 5.32, 21.9], [-1.28, 4.4, 21.96], [6.38, 7.43, 23.34], [8.93, 6.52, 23.38], [-0.17, 3.48, 24.18], [-2.39, 3.47, 24.2], [8.93, 6.46, 24.67], [-1.27, 3.5, 24.85], [-0.16, 0.54, 25.29], [7.81, 6.42, 25.29], [-1.26, 3.64, 26.12], [-3.84, 4.54, 25.95], [3.58, 6.43, 39.46], [2.44, 8.39, 37.67], [4.71, 8.4, 35.88], [3.59, 6.41, 32.69], [2.48, 8.38, 30.91], [4.71, 8.38, 29.08], [-3.23, 2.49, 39.46], [-4.37, 4.45, 37.67], [-2.1, 4.46, 35.88], [-3.22, 2.5, 32.68], [-4.38, 4.46, 30.87], [-2.08, 4.47, 29.11], [0.17, 4.46, 39.46], [-0.96, 6.42, 37.67], [1.31, 6.43, 35.88], [0.17, 4.45, 32.67], [-0.97, 6.44, 30.9], [1.3, 6.45, 29.09], [6.98, 4.46, 39.46], [5.85, 6.42, 37.67], [8.12, 6.43, 35.88], [6.97, 4.45, 32.69], [5.87, 6.44, 30.89], [8.12, 6.43, 29.06], [0.17, 0.52, 39.46], [-0.96, 2.48, 37.67], [1.31, 2.49, 35.88], [0.18, 0.52, 32.67], [-0.97, 2.48, 30.88], [1.31, 2.47, 29.07], [3.58, 2.49, 39.46], [2.44, 4.45, 37.67], [4.71, 4.46, 35.88], [3.59, 2.5, 32.68], [2.44, 4.46, 30.88], [4.7, 4.47, 29.11], [0.17, 8.4, 39.46], [-0.96, 10.36, 37.67], [1.31, 10.37, 35.88], [0.18, 8.4, 32.68], [-0.99, 10.37, 30.9], [1.31, 10.36, 29.17], [-6.64, 4.46, 39.46], [-7.77, 6.42, 37.67], [-5.5, 6.43, 35.88], [-6.63, 4.46, 32.68], [-7.75, 6.45, 30.9], [-5.51, 6.44, 29.06], [-3.23, 6.43, 39.46], [-4.37, 8.39, 37.67], [-2.1, 8.4, 35.88], [-3.24, 6.42, 32.68], [-4.35, 8.39, 30.87], [-2.09, 8.39, 29.08]], "largest_force_eV_per_A": 0.009}, "notes_on_the_results": {"warnings": ["ZrTe₂ has few states at its Fermi level, which its faces, strain or doping can therefore move, and it's calculated without spin–orbit coupling."]}, "run_times": ["structure search with the learned potential PET-MAD and D3 (254 atoms): 724 s on 16 vCPUs (Intel Xeon).", "r²SCAN+rVV10 potentials and edges of a bulk crystal in our DFT code (20 atoms): 7 s on 16 vCPUs (AMD EPYC).", "HSE06 band edges of a bulk crystal in our DFT code (20 atoms): 9 s on 16 vCPUs (AMD EPYC).", "r²SCAN+rVV10 relaxation of a slab in our DFT code, 3 runs (54 to 254 atoms): 33 to 1,386 s each on 16 vCPUs (AMD EPYC, Intel Xeon).", "r²SCAN+rVV10 single point of a slab in our DFT code (254 atoms): 742 s on 60 vCPUs (Intel Xeon).", "r²SCAN+rVV10 single point of a slab in our DFT code, 2 runs (54 to 200 atoms): 57 to 463 s each on 16 vCPUs (AMD EPYC)."]}